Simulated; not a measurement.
{"formula": "ZnInF5", "space_group": "C2/c", "property": "effective masses", "method": {"name": "r²SCAN without spin–orbit coupling or phonons, as the bare bands' conductivity masses, averaged over each edge's carriers at 300 K", "program": "The DFT code and BoltzTraP2 26.3.1", "known_error": "In our tests against HSE06 with spin–orbit coupling, r²SCAN's mean masses were 8% off for the electrons of 12 semiconductors and 13% off for the holes of nine, which were mostly too light."}, "notes": ["A carrier's mass is the harmonic mean over directions.", "The distance to the next band is the least at one k-point, among the states within 0.1 eV of the edge.", "The remaining notes are on the crystal's structure and ground state.", "The gap of a halide in r²SCAN is typically 25 to 35% too narrow, by our tests."], "values": {"electron_mass_mₑ": 0.47, "electron_masses_by_direction_mₑ": {"at 2° from the normal to the bc plane": 0.45, "along b": 0.47, "at 2° from c": 0.5}, "electron_density_of_states_mass_mₑ": 0.47, "effective_density_of_conduction_states_at_300_K_per_cm3": 8e+18, "conduction_bottom_at": "Γ", "distance_to_the_next_conduction_band_eV": 3.18, "hole_mass_mₑ": 2.8, "hole_masses_by_direction_mₑ": {"at 6° from the normal to the bc plane": 1.2, "along b": 5.1, "at 6° from c": 17}, "hole_density_of_states_mass_mₑ": 4.8, "effective_density_of_valence_states_at_300_K_per_cm3": 2.7e+20, "valence_top_at": "Γ", "distance_to_the_next_valence_band_eV": 0.05}, "structure": {"cell": {"a": 8.727, "b": 6.372, "c": 7.867, "beta": 116.87}, "sites": [["Zn", "4e", 0, 0.482, 0.25], ["In", "4a", 0, 0, 0], ["F", "4e", 0, 0.1262, 0.25], ["F", "8f", 0.0355, 0.3082, 0.9517], ["F", "8f", 0.2583, 0.0605, 0.6504]], "relaxed_in": "r²SCAN", "starting_structure": "a guess, made by putting other elements into a known structure and scaling its cell"}, "ground_state": {"method": "r²SCAN", "program": "dft", "energy_above_hull_meV_per_atom": 62, "magnetic_order": "none"}, "run_times": {"this_property": ["r²SCAN single point with band energies, 5 runs (14 atoms, 60 k-points): from 7 s (bands at 84 k-points) to 17 s (bands at 320 k-points) on 16 vCPUs (AMD EPYC), summing to 66 s.", "BoltzTraP2, band interpolation and Boltzmann transport (14 atoms, 3 bands, 606 irreducible k-points): 7 s on 4 vCPUs (AMD EPYC).", "Together these used 18 vCPU-minutes."]}}